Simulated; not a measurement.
{"series": "Reactions with CH3SH in the gas: protolysis, by its H–CH3S, at a precursor's Cp", "what_changes": "the precursor, which may be a fragment of one or the product of its earlier exchanges, and may never have been made", "about": "These values are gathered from the members' own records, and the series may have further members that aren't given here. A pair of members is compared in the methods that have both. The methods disagree on it if two put it in opposite orders, each by more than any stated margin, and it's otherwise too close to tell if one is within that margin. Signs are counted likewise. A percentage is null where the mean size is within the margin. Agreement between methods doesn't show that they're right.", "quantities": [{"quantity": "the reaction's enthalpy at 298 K, in kJ/mol", "methods_and_checks": ["Single points in def2-TZVPD in PySCF, on ωB97X-D3(BJ) structures (or in a few cases ωB97X-V's) that the learned potential OrbMol-v2 proposed, with harmonic thermal terms. Each is one reaction of free molecules in the gas, which was listed by rule, and the pair may react faster in another way. Against measurements on small molecules, ωB97M-V missed three of our five marks. Its reaction enthalpies are off by 7 kJ/mol on average (8%) in 27 cases with no transition metal, which passed, and by 20 (24%) in 14 with one, which missed. Its 16 rates of abstraction are off threefold on average, which passed. Its 12 other rates are off twentyfold, and their changes between like cases by 106%, which missed. The worst are its only two of transition metals: Ti(NMe2)4 with NH3 is ten million times too slow, for no known reason, and Fe(CO)4 with H2, which changes spin, 20,000 times too fast. Its 20 activation energies are off by 7 kJ/mol (42%), which missed. In that order CCSD(T), which lacks that Ti case, is off by 6%, 16%, elevenfold, eightfold and 21%. Four more cases have no calculated rate. Nearly all the rates are of silanes and germanes, and none is of Mo, W, Ru, Rh or Ir, nor of an exchange between centres, a silylation, an addition to an oxo or a transfer of O."], "members": [{"member": "InCp + CH3SH → In(CH3S) + CpH (Cp is cyclopentadienyl, C5H5)", "ωB97M-V": 50.4, "PW6B95-D3(BJ)": 54.0, "PBE0-D3(BJ)": 46.5, "r²SCAN-D4": 51.8}, {"member": "MnCp2 + CH3SH → Mn(CH3S)Cp + CpH (Cp is cyclopentadienyl, C5H5) (MnCp2 as a sextet) (Mn(CH3S)Cp as a sextet)", "note": "Its own record has doubts.", "ωB97M-V": 26.8, "PW6B95-D3(BJ)": 26.8, "PBE0-D3(BJ)": 16.5, "r²SCAN-D4": 15.8}, {"member": "Ni(CH2CHCH2)Cp + CH3SH → Ni(CH2CHCH2)(CH3S) + CpH (Cp is cyclopentadienyl, C5H5)", "note": "Its own record has doubts.", "ωB97M-V": 80.2, "PW6B95-D3(BJ)": 80.1, "PBE0-D3(BJ)": 75.1, "r²SCAN-D4": 84.0}, {"member": "NiCp2 + CH3SH → Ni(CH3S)Cp + CpH (Cp is cyclopentadienyl, C5H5) (NiCp2 as a triplet) (Ni(CH3S)Cp as a triplet)", "ωB97M-V": 68.9, "PW6B95-D3(BJ)": 69.8, "PBE0-D3(BJ)": 59.8, "r²SCAN-D4": 62.3}, {"member": "Rh(C2H4)2Cp + CH3SH → Rh(C2H4)2(CH3S) + CpH (Cp is cyclopentadienyl, C5H5)", "note": "Its own record has doubts.", "ωB97M-V": 118.3, "PW6B95-D3(BJ)": 112.5, "PBE0-D3(BJ)": 111.3, "r²SCAN-D4": 108.0}, {"member": "Rh(CH2CHCHCH2)Cp + CH3SH → Rh(CH2CHCHCH2)(CH3S) + CpH (Cp is cyclopentadienyl, C5H5)", "note": "Its own record has doubts.", "ωB97M-V": 128.0, "PW6B95-D3(BJ)": 124.3, "PBE0-D3(BJ)": 121.0, "r²SCAN-D4": 116.9}, {"member": "RhCp(CO)2 + CH3SH → Rh(CH3S)(CO)2 + CpH (Cp is cyclopentadienyl, C5H5)", "note": "Its own record has doubts.", "ωB97M-V": 103.1, "PW6B95-D3(BJ)": 102.5, "PBE0-D3(BJ)": 99.6, "r²SCAN-D4": 100.1}, {"member": "Ru(C2H5)Cp(CO)2 + CH3SH → Ru(C2H5)(CH3S)(CO)2 + CpH (Cp is cyclopentadienyl, C5H5)", "note": "Its own record has doubts.", "ωB97M-V": 140.1, "PW6B95-D3(BJ)": 127.8, "PBE0-D3(BJ)": 121.9, "r²SCAN-D4": 115.2}, {"member": "RuCp2 + CH3SH → Ru(CH3S)Cp + CpH (Cp is cyclopentadienyl, C5H5)", "note": "Its own record has doubts.", "ωB97M-V": 214.7, "PW6B95-D3(BJ)": 210.7, "PBE0-D3(BJ)": 206.5, "r²SCAN-D4": 196.4}, {"member": "TaH3Cp2 + CH3SH → TaH3(CH3S)Cp + CpH (Cp is cyclopentadienyl, C5H5)", "note": "Its own record has doubts.", "ωB97M-V": 111.5, "PW6B95-D3(BJ)": 116.2, "PBE0-D3(BJ)": 111.2, "r²SCAN-D4": 101.9}, {"member": "WH2Cp2 + CH3SH → WH2(CH3S)Cp + CpH (Cp is cyclopentadienyl, C5H5)", "note": "Its own record has doubts.", "ωB97M-V": 157.6, "PW6B95-D3(BJ)": 160.0, "PBE0-D3(BJ)": 156.3, "r²SCAN-D4": 145.8}], "agreement": {"margin": 4.0, "all methods": {"on_each_member's_sign": {"agree": 11, "disagree": 0}, "on_each_pair's_order": {"agree": 52, "disagree": 0, "too_close_to_tell": 3}}, "PW6B95-D3(BJ) against ωB97M-V": {"on_each_member's_sign": {"agree": 11, "disagree": 0}, "on_each_pair's_order": {"agree": 53, "disagree": 0, "too_close_to_tell": 2}, "mean_difference": -1.35, "mean_absolute_difference_as_percent_of_the_mean_size": 3.2, "mean_absolute_difference_in_changes_between_members_as_percent_of_their_mean_size": 9.0}, "PBE0-D3(BJ) against ωB97M-V": {"on_each_member's_sign": {"agree": 11, "disagree": 0}, "on_each_pair's_order": {"agree": 53, "disagree": 0, "too_close_to_tell": 2}, "mean_difference": -6.72, "mean_absolute_difference_as_percent_of_the_mean_size": 6.2, "mean_absolute_difference_in_changes_between_members_as_percent_of_their_mean_size": 9.0}, "r²SCAN-D4 against ωB97M-V": {"on_each_member's_sign": {"agree": 11, "disagree": 0}, "on_each_pair's_order": {"agree": 53, "disagree": 0, "too_close_to_tell": 2}, "mean_difference": -9.22, "mean_absolute_difference_as_percent_of_the_mean_size": 9.3, "mean_absolute_difference_in_changes_between_members_as_percent_of_their_mean_size": 15.3}}}, {"quantity": "the enthalpy of the fastest path's highest saddle over the free reactants at 298 K, in kJ/mol", "methods_and_checks": ["Single points in def2-TZVPD in PySCF, on ωB97X-D3(BJ) structures (or in a few cases ωB97X-V's) that the learned potential OrbMol-v2 proposed, with harmonic thermal terms. Each is one reaction of free molecules in the gas, which was listed by rule, and the pair may react faster in another way. Against measurements on small molecules, ωB97M-V missed three of our five marks. Its reaction enthalpies are off by 7 kJ/mol on average (8%) in 27 cases with no transition metal, which passed, and by 20 (24%) in 14 with one, which missed. Its 16 rates of abstraction are off threefold on average, which passed. Its 12 other rates are off twentyfold, and their changes between like cases by 106%, which missed. The worst are its only two of transition metals: Ti(NMe2)4 with NH3 is ten million times too slow, for no known reason, and Fe(CO)4 with H2, which changes spin, 20,000 times too fast. Its 20 activation energies are off by 7 kJ/mol (42%), which missed. In that order CCSD(T), which lacks that Ti case, is off by 6%, 16%, elevenfold, eightfold and 21%. Four more cases have no calculated rate. Nearly all the rates are of silanes and germanes, and none is of Mo, W, Ru, Rh or Ir, nor of an exchange between centres, a silylation, an addition to an oxo or a transfer of O."], "members": [{"member": "InCp + CH3SH → In(CH3S) + CpH (Cp is cyclopentadienyl, C5H5)", "ωB97M-V": 69.2, "PW6B95-D3(BJ)": 60.2, "PBE0-D3(BJ)": 37.3, "r²SCAN-D4": 36.5}, {"member": "MnCp2 + CH3SH → Mn(CH3S)Cp + CpH (Cp is cyclopentadienyl, C5H5) (MnCp2 as a sextet) (Mn(CH3S)Cp as a sextet)", "note": "Its own record has doubts.", "ωB97M-V": 26.4, "PW6B95-D3(BJ)": 21.4, "PBE0-D3(BJ)": -1.5, "r²SCAN-D4": -7.0}, {"member": "Ni(CH2CHCH2)Cp + CH3SH → Ni(CH2CHCH2)(CH3S) + CpH (Cp is cyclopentadienyl, C5H5)", "note": "Its own record has doubts.", "ωB97M-V": 63.4, "PW6B95-D3(BJ)": 58.9, "PBE0-D3(BJ)": 36.8, "r²SCAN-D4": 37.2}, {"member": "NiCp2 + CH3SH → Ni(CH3S)Cp + CpH (Cp is cyclopentadienyl, C5H5) (NiCp2 as a triplet) (Ni(CH3S)Cp as a triplet)", "ωB97M-V": 75.2, "PW6B95-D3(BJ)": 72.3, "PBE0-D3(BJ)": 48.8, "r²SCAN-D4": 45.3}, {"member": "Rh(C2H4)2Cp + CH3SH → Rh(C2H4)2(CH3S) + CpH (Cp is cyclopentadienyl, C5H5)", "note": "Its own record has doubts.", "ωB97M-V": 109.6, "PW6B95-D3(BJ)": 98.3, "PBE0-D3(BJ)": 83.0, "r²SCAN-D4": 74.6}, {"member": "Rh(CH2CHCHCH2)Cp + CH3SH → Rh(CH2CHCHCH2)(CH3S) + CpH (Cp is cyclopentadienyl, C5H5)", "note": "Its own record has doubts.", "ωB97M-V": 99.9, "PW6B95-D3(BJ)": 92.6, "PBE0-D3(BJ)": 73.3, "r²SCAN-D4": 61.8}, {"member": "RhCp(CO)2 + CH3SH → Rh(CH3S)(CO)2 + CpH (Cp is cyclopentadienyl, C5H5)", "note": "Its own record has doubts.", "ωB97M-V": 76.3, "PW6B95-D3(BJ)": 70.8, "PBE0-D3(BJ)": 48.0, "r²SCAN-D4": 42.7}, {"member": "Ru(C2H5)Cp(CO)2 + CH3SH → Ru(C2H5)(CH3S)(CO)2 + CpH (Cp is cyclopentadienyl, C5H5)", "note": "Its own record has doubts.", "ωB97M-V": 121.0, "PW6B95-D3(BJ)": 112.9, "PBE0-D3(BJ)": 90.2, "r²SCAN-D4": 80.9}, {"member": "RuCp2 + CH3SH → Ru(CH3S)Cp + CpH (Cp is cyclopentadienyl, C5H5)", "note": "Its own record has doubts.", "ωB97M-V": 178.1, "PW6B95-D3(BJ)": 169.0, "PBE0-D3(BJ)": 145.8, "r²SCAN-D4": 128.8}, {"member": "TaH3Cp2 + CH3SH → TaH3(CH3S)Cp + CpH (Cp is cyclopentadienyl, C5H5)", "note": "Its own record has doubts.", "ωB97M-V": 176.8, "PW6B95-D3(BJ)": 167.0, "PBE0-D3(BJ)": 150.4, "r²SCAN-D4": 142.9}, {"member": "WH2Cp2 + CH3SH → WH2(CH3S)Cp + CpH (Cp is cyclopentadienyl, C5H5)", "note": "Its own record has doubts.", "ωB97M-V": 147.2, "PW6B95-D3(BJ)": 138.0, "PBE0-D3(BJ)": 114.8, "r²SCAN-D4": 105.7}], "agreement": {"margin": 4.0, "all methods": {"on_each_member's_sign": {"agree": 10, "disagree": 1}, "on_each_pair's_order": {"agree": 52, "disagree": 0, "too_close_to_tell": 3}}, "PW6B95-D3(BJ) against ωB97M-V": {"on_each_member's_sign": {"agree": 11, "disagree": 0}, "on_each_pair's_order": {"agree": 52, "disagree": 0, "too_close_to_tell": 3}, "mean_difference": -7.43, "mean_absolute_difference_as_percent_of_the_mean_size": 7.1, "mean_absolute_difference_in_changes_between_members_as_percent_of_their_mean_size": 5.4}, "PBE0-D3(BJ) against ωB97M-V": {"on_each_member's_sign": {"agree": 10, "disagree": 0, "too_close_to_tell": 1}, "on_each_pair's_order": {"agree": 52, "disagree": 0, "too_close_to_tell": 3}, "mean_difference": -28.7, "mean_absolute_difference_as_percent_of_the_mean_size": 27.7, "mean_absolute_difference_in_changes_between_members_as_percent_of_their_mean_size": 5.1}, "r²SCAN-D4 against ωB97M-V": {"on_each_member's_sign": {"agree": 10, "disagree": 1}, "on_each_pair's_order": {"agree": 52, "disagree": 0, "too_close_to_tell": 3}, "mean_difference": -35.8, "mean_absolute_difference_as_percent_of_the_mean_size": 34.4, "mean_absolute_difference_in_changes_between_members_as_percent_of_their_mean_size": 12.4}}}]}